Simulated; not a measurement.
{"material": "amorphous Si₆₃Al₃₇ oxynitride with 27% N", "family": "silicate, aluminate and oxynitride glasses", "design": {"Al": 37, "Mg": 0, "Sr": 0, "La": 0, "Y": 0, "Sc": 0, "Ta": 0, "Ti": 0, "nitrogen": 27}, "nominal_atomic_percent": {"Si": 24.24, "Al": 14.24, "O": 44.91, "N": 16.61}, "method": "One small cell of this glass, which a learned potential quenched from the melt. r²SCAN in the DFT code relaxed the atoms without spin, in a cell whose volume the potential had set, and HSE06 was run on the result. A gap lies between a cell's highest filled and lowest empty levels at Γ, so tail and defect states count. The formation energy is from the elements' crystals and O₂ and N₂ molecules, with no correction. The quench is many orders of magnitude faster than any real melt's, and the glass has no hydrogen or pores, so a deposited film may be denser or lighter. This composition may crystallise, unmix or lose nitrogen when it is really melted.", "check_against_measurements": "None of these values has been checked against measurements.", "atoms_in_the_cell": {"Al": 11, "N": 13, "O": 35, "Si": 19}, "shows_crystalline_order": false, "formation_energy_ev_per_atom": -2.397, "r2scan_gap_ev": 3.551, "hse06_gap_ev": 4.506, "relaxation": {"converged": true, "steps": 7, "energy_change_ev": -0.09, "largest_force_left_ev_per_angstrom": 0.063}, "structure_from_the_learned_potential": {"cubic_cell_side_angstrom": 9.928, "positions_angstrom": {"Al": [[1.679, 9.459, 0.672], [3.811, 5.252, 6.427], [1.615, 5.37, 8.356], [2.78, 2.691, 6.738], [9.006, 9.078, 2.387], [7.201, 9.905, 4.879], [3.916, 0.538, 4.847], [6.788, 6.922, 4.343], [0.003, 3.93, 2.867], [7.299, 1.858, 2.471], [4.878, 3.146, 4.216]], "N": [[3.689, 1.114, 6.619], [8.851, 9.541, 8.325], [8.303, 2.383, 8.265], [1.345, 2.853, 2.266], [3.052, 5.748, 2.25], [8.417, 0.966, 5.876], [6.835, 7.415, 8.737], [4.557, 8.63, 7.618], [0.845, 2.41, 6.825], [1.834, 9.141, 8.707], [8.721, 7.996, 0.86], [0.031, 5.652, 2.14], [3.838, 3.18, 0.936]], "O": [[0.109, 4.549, 8.307], [8.809, 2.712, 1.921], [4.449, 0.9, 9.27], [3.736, 1.956, 3.521], [7.269, 5.766, 1.172], [2.8, 4.274, 7.61], [2.774, 9.229, 4.479], [0.632, 2.297, 9.625], [7.971, 7.479, 3.148], [7.557, 5.367, 4.576], [0.275, 8.662, 3.597], [0.871, 1.061, 4.541], [6.724, 2.846, 3.904], [0.804, 8.846, 6.22], [5.633, 3.016, 8.71], [4.955, 4.619, 3.381], [6.98, 3.572, 6.377], [5.281, 6.126, 6.876], [4.907, 5.606, 0.052], [9.212, 3.317, 4.606], [2.149, 5.428, 0.131], [2.536, 6.721, 7.597], [2.723, 0.716, 1.399], [1.629, 7.841, 1.259], [3.171, 5.975, 4.976], [6.395, 0.536, 7.521], [5.592, 0.421, 4.617], [7.847, 0.31, 3.151], [9.738, 7.305, 8.296], [5.2, 7.12, 3.673], [6.82, 8.076, 5.825], [7.261, 4.893, 8.696], [6.173, 1.844, 1.19], [0.128, 0.362, 1.338], [4.082, 3.571, 5.716]], "Si": [[8.425, 8.038, 9.131], [6.5, 5.94, 9.657], [0.272, 2.001, 1.243], [4.76, 0.456, 7.721], [0.387, 8.798, 7.788], [7.995, 0.853, 7.536], [0.016, 2.943, 8.245], [2.893, 2.175, 2.067], [4.061, 5.966, 3.626], [2.982, 8.209, 7.947], [7.605, 3.836, 4.933], [5.049, 2.224, 0.1], [9.82, 1.875, 5.533], [8.509, 6.615, 1.822], [5.918, 7.571, 7.228], [1.57, 6.291, 1.589], [7.025, 3.477, 8.016], [1.197, 9.352, 4.682], [3.662, 4.901, 0.872]]}}, "structure_relaxed_by_dft": {"cubic_cell_side_angstrom": 9.928, "positions_angstrom": {"Al": [[1.699, 9.463, 0.661], [3.771, 5.275, 6.437], [1.587, 5.401, 8.363], [2.788, 2.7, 6.753], [9.005, 9.094, 2.376], [7.204, 0.007, 4.861], [3.905, 0.501, 4.849], [6.786, 6.901, 4.343], [0.003, 3.936, 2.856], [7.287, 1.878, 2.459], [4.859, 3.155, 4.232]], "N": [[3.677, 1.106, 6.618], [8.862, 9.514, 8.3], [8.293, 2.38, 8.276], [1.343, 2.841, 2.274], [3.063, 5.773, 2.254], [8.421, 0.955, 5.886], [6.863, 7.392, 8.726], [4.582, 8.626, 7.619], [0.842, 2.401, 6.843], [1.847, 9.14, 8.695], [8.731, 8.001, 0.854], [0.026, 5.669, 2.139], [3.836, 3.187, 0.934]], "O": [[0.103, 4.545, 8.339], [8.809, 2.719, 1.897], [4.46, 0.905, 9.274], [3.728, 1.959, 3.524], [7.26, 5.784, 1.171], [2.773, 4.285, 7.628], [2.763, 9.204, 4.46], [0.642, 2.296, 9.624], [7.954, 7.488, 3.146], [7.572, 5.343, 4.547], [0.259, 8.676, 3.595], [0.881, 1.063, 4.556], [6.713, 2.832, 3.918], [0.801, 8.845, 6.21], [5.604, 3.017, 8.673], [4.949, 4.62, 3.4], [6.963, 3.594, 6.379], [5.278, 6.121, 6.862], [4.906, 5.604, 0.047], [9.215, 3.299, 4.594], [2.146, 5.433, 0.139], [2.57, 6.72, 7.589], [2.739, 0.718, 1.404], [1.642, 7.847, 1.249], [3.136, 5.964, 4.968], [6.399, 0.539, 7.54], [5.587, 0.412, 4.629], [7.847, 0.33, 3.139], [9.783, 7.294, 8.318], [5.192, 7.112, 3.724], [6.831, 8.059, 5.828], [7.264, 4.87, 8.72], [6.184, 1.867, 1.158], [0.135, 0.368, 1.321], [4.054, 3.582, 5.726]], "Si": [[8.441, 8.028, 9.124], [6.495, 5.93, 9.659], [0.273, 2.001, 1.239], [4.757, 0.462, 7.721], [0.408, 8.779, 7.773], [7.995, 0.845, 7.548], [0.009, 2.948, 8.254], [2.901, 2.175, 2.068], [4.059, 5.963, 3.647], [3.012, 8.207, 7.951], [7.607, 3.819, 4.926], [5.045, 2.241, 0.083], [9.828, 1.862, 5.545], [8.496, 6.631, 1.827], [5.939, 7.547, 7.214], [1.577, 6.3, 1.586], [7.016, 3.471, 8.015], [1.191, 9.356, 4.674], [3.656, 4.913, 0.878]]}}, "run_times": ["a learned potential's quench at 7 K/ps in LAMMPS, 4 melts to a run, 4 runs (400 to 403 atoms): 4,455 to 4,925 s each on 4 vCPUs (AMD EPYC).", "a learned potential's quench of 6 small cells in LAMMPS (78 atoms): 230 s on 4 vCPUs (AMD EPYC).", "r²SCAN relaxation, 6 runs (78 atoms): 15 to 64 s each on 16 vCPUs (Intel Xeon).", "r²SCAN single point, 6 runs (78 atoms): 6 to 14 s each on 16 vCPUs (AMD EPYC, Intel Xeon).", "HSE06 single point, 6 runs (78 atoms): 10 to 46 s each on 16 vCPUs (AMD EPYC, Intel Xeon)."]}